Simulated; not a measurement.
{"reaction": "SiBr2F2 + HF → SiBrF3 + HBr", "what": "Protolysis in the gas: the F of HF takes the place of Br on Si, and that leaves with its H.", "about": "One reaction of two uncharged molecules in the gas. The first is a precursor for atomic layer or chemical vapour deposition, a fragment of one or the product of its earlier exchanges, and the other a co-reactant, etchant, by-product or radical that it may meet. Such reactions run where doses overlap, and are only analogues of those on a surface. The reaction was listed by rule, so the same pair may react faster in another way, and its molecules may never have been made. Each is taken as a monomer, though some, such as BH3 and many of Al's, dimerise. Formulas show which atoms are joined, and no multiple bonds.", "method": {"program": "PySCF 2.15.1, in Gaussian basis sets with density fitting. Elements beyond Kr have scalar-relativistic core potentials, and lighter ones no relativity.", "search": "The learned potential OrbMol-v2 searched each molecule's shapes, conformers and spins. It sought the path from random guesses with the bonds half made, and by drawing the free molecules together, and followed each saddle down on both sides. Isomers of one complex are taken to interconvert freely.", "structures": "The lowest few forms of each molecule and the lowest path's saddles were relaxed in ωB97X-D3(BJ), in def2-TZVP with def2-SVP on C and H. So were that path's intermediates, and the reactants' complex and the deepest one where the potential binds them by over 34 kJ/mol, in one whole spin. That functional also gave the harmonic vibrations (by finite differences), the dipoles, the Mayer bond orders and the Hirshfeld charges, whose free atoms are spherical, spin-restricted Hartree–Fock ones.", "energies": "Single points on those structures in def2-TZVPD, with no counterpoise correction. ωB97M-V is the main method, and each molecule has the spin that is lowest in it. Open shells are unrestricted, and so is a singlet saddle, pair's complex or molecule with a partly filled d shell, where ωB97X-D3(BJ) finds that lower. Those states were tested for stability only in that functional, from which the others start. The d⁰ molecules of Cr, Ru and Os were tested too, unless a doubt says otherwise, but are taken as open shells only where all four functionals prefer that by 8 kJ/mol or more, since exact exchange favours it. Other singlet molecules are restricted and untested. r²SCAN has no exact exchange, and usually puts barriers too low. Spin–orbit coupling is left out, but for the levels of free O, OH and halogen atoms, which are from separate first-order PBE0 runs in our DFT code.", "CCSD(T)": "On restricted Hartree–Fock orbitals with a frozen core, in def2-TZVPP, plus MP2's change on going to def2-QZVPP. It isn't extrapolated to a complete basis. Transition metals' outer s and p shells, and the d shells of Ga to Br and In to I, are correlated in these valence bases with no counterpoise correction, which overbinds their saddles and complexes (by up to 26 kJ/mol, or 39%, in a few tests in MP2).", "thermal_terms": "Ideal gases at 1 bar, of rigid rotors with unscaled harmonic vibrations, each in one conformer. The entropy of modes under about 100 cm⁻¹ is damped by Grimme's formula. All the methods share these terms.", "rates": "Transition-state theory from the free reactants over each saddle, with Eckart's tunnelling. That is in series with their meeting, as hard spheres 5 Å across, and with the products' parting, by detailed balance with such a meeting (or for a single product, with its falling apart at kT/h). They're forward rates, in the limit of high pressure, with any complex in a steady state. An error of 10 kJ/mol changes one eightfold at 300 °C. The shared entropies' error can be tenfold too, and isn't in the spread."}, "known_errors": ["Against measurements on small molecules, ωB97M-V missed three of our five marks. Its reaction enthalpies are off by 7 kJ/mol on average (8%) in 27 cases with no transition metal, which passed, and by 20 (24%) in 14 with one, which missed. Its 16 rates of abstraction are off threefold on average, which passed. Its 12 other rates are off twentyfold, and their changes between like cases by 106%, which missed. The worst are its only two of transition metals: Ti(NMe2)4 with NH3 is ten million times too slow, for no known reason, and Fe(CO)4 with H2, which changes spin, 20,000 times too fast. Its 20 activation energies are off by 7 kJ/mol (42%), which missed. In that order CCSD(T), which lacks that Ti case, is off by 6%, 16%, elevenfold, eightfold and 21%. Four more cases have no calculated rate. Nearly all the rates are of silanes and germanes, and none is of Mo, W, Ru, Rh or Ir, nor of an exchange between centres, a silylation, an addition to an oxo or a transfer of O.", "In 47 random cases with a rate, most of them small, a separate search from other random starts gave one over ten times higher in 1 (2%), by 300,000 times, and over ten times lower in 2.", "DFT refines only the potential's lowest saddle for a stage, unless that fails. "], "molecules": {"SiBr2F2": {"spin": "singlet", "reacting_bonds": ["Si–Br 2.17 Å, order 1.27"], "charges_e": ["Si +0.45"], "dipole_D": 0.81, "symmetry_number": 2}, "HF": {"spin": "singlet", "reacting_bonds": ["H–F 0.93 Å, order 0.97"], "dipole_D": 1.9, "symmetry_number": 1}, "SiBrF3": {"spin": "singlet", "reacting_bonds": ["Si–F 1.57 Å, order 1.19"], "charges_e": ["Si +0.56"], "dipole_D": 0.78, "symmetry_number": 3}, "HBr": {"spin": "singlet", "reacting_bonds": ["H–Br 1.42 Å, order 0.99"], "dipole_D": 0.95, "symmetry_number": 1}}, "reaction_enthalpy_at_298_K_kJ_mol": {"ωB97M-V": -63.4, "PW6B95-D3(BJ)": -61.5, "PBE0-D3(BJ)": -55.0, "r²SCAN-D4": -65.9, "CCSD(T)": -66.2, "range": "11.2 kJ/mol, 18% of their mean size", "signs": "agree"}, "of_which_zero_point_kJ_mol": -3.6, "reaction_entropy_at_298_K_J_mol_K": -1.5, "ωB97M-V_reaction_free_energy_at_1_bar_kJ_mol": {"100 °C": -62.9, "200 °C": -62.8, "300 °C": -62.6, "400 °C": -62.5}, "paths": [{"whole_spin": "singlet", "tries": 192, "path": "The lowest found. A lower one may exist.", "stages": [{"saddle_between": "the reactants' complex and the products' complex, by descents in DFT", "imaginary_mode_cm-1": "300i", "enthalpy_over_the_free_reactants_at_298_K_kJ_mol": {"ωB97M-V": 100.7, "PW6B95-D3(BJ)": 100.8, "PBE0-D3(BJ)": 98.3, "r²SCAN-D4": 88.1, "CCSD(T)": 113.3, "range": "25.2 kJ/mol, 25% of their mean size", "signs": "agree"}, "of_which_zero_point_kJ_mol": 0.5, "entropy_at_298_K_J_mol_K": -137.1, "parting": ["Si–Br 2.48 Å, order 0.77", "H–F 1.06 Å, order 0.59"], "forming": ["Si–F 1.86 Å, order 0.61", "H–Br 1.80 Å, order 0.37"], "charge_on_the_first_reactants_atoms_e": -0.11, "structure_Å": "F 0.00 0.00 0.00; Si -0.03 -1.15 1.10; F -1.35 -0.70 1.85; Br -0.10 -2.95 -0.12; Br 0.64 -2.30 3.19; F 1.72 -0.63 1.45; H 1.80 -1.23 2.31"}]}], "rates": {"°C": [100, 200, 300, 400], "log10_rate_constant_cm3_per_molecule_and_s": {"ωB97M-V": [-27.7, -24.6, -22.6, -21.1], "PW6B95-D3(BJ)": [-27.7, -24.6, -22.6, -21.1], "PBE0-D3(BJ)": [-27.3, -24.3, -22.3, -20.9], "r²SCAN-D4": [-25.9, -23.2, -21.4, -20.1], "CCSD(T)": [-29.5, -26.0, -23.7, -22.1], "range": [3.6, 2.8, 2.3, 2.0]}, "ωB97M-V_log10_chance_per_collision": [-18.4, -15.4, -13.4, -11.9], "ωB97M-V_limited_at_300_°C_by": "a saddle", "ωB97M-V_tunnelling_factor_at_the_highest_saddle": [1.1, 1.0, 1.0, 1.0]}, "run_times": ["search over shapes, conformers and spins, with the learned potential OrbMol-v2, 4 runs (2 to 5 atoms): 12 to 15 s each on 4 vCPUs (AMD EPYC, Intel Xeon).", "ωB97X-D3(BJ) relaxations and vibrations, and single points in four functionals, in PySCF, 2 runs (5 atoms): 114 to 146 s each on 8 vCPUs (AMD EPYC).", "ωB97X-D3(BJ) relaxations and vibrations, and single points in four functionals, in PySCF, 2 runs (2 atoms): 10 s each on 4 vCPUs (AMD EPYC).", "search for a reaction's path, with the learned potential OrbMol-v2, 2 runs (7 atoms): 143 to 249 s each on 16 vCPUs (AMD EPYC).", "ωB97X-D3(BJ) saddle search and vibrations, and single points in four functionals, in PySCF (7 atoms): 924 s on 8 vCPUs (AMD EPYC).", "CCSD(T) in a triple-zeta basis, and MP2 in that and a quadruple-zeta one, in PySCF (7 atoms): 362 s on 16 vCPUs (AMD EPYC).", "CCSD(T) in a triple-zeta basis, and MP2 in that and a quadruple-zeta one, in PySCF, 2 runs (5 atoms): 167 to 426 s each on 8 vCPUs (AMD EPYC, Intel Xeon).", "CCSD(T) in a triple-zeta basis, and MP2 in that and a quadruple-zeta one, in PySCF, 2 runs (2 atoms): 4 to 6 s each on 4 vCPUs (AMD EPYC)."]}